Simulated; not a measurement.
{"formula": "Cr2Se9", "space_group": "C2/c", "property": "orbital make-up of the electronic states", "method": {"name": "r²SCAN+rVV10, with Löwdin's projections of the states", "program": "our DFT code", "known_error": "In our tests on 61 crystals, our DFT code and VASP agreed within 0.05 eV on a centre and 1 point on a share nine times in ten, but another choice of orbitals often changes a share by 10 to 60% of itself, and typically moves a centre by 0.1 eV, or by 0.3 for an early metal's d and 0.7 for a metal's p."}, "notes": ["Our DFT code projects the states on free atoms' orbitals, made orthogonal by Löwdin's method, and our own script averages over energy, so counts and shares are approximate.", "A shell's centre is the mean energy of the middle 80% of its filled states, over all its element's atoms, and its marks are the means around their 10% and 90% points. Its count includes its share of the bonds, so a formally empty shell has one too.", "Energies are from the valence-band top, and states are counted down to −17 eV. A shell may have gaps between its marks, so its centre is a mean and needn't be a level. Weight in a distant band can pull a mark far out, and the centre too.", "The shares of the highest filled and the lowest empty state are means over any states that are degenerate with them. Those within 0.3 eV can differ, since a flatter band nearby can outweigh that state.", "The rest of the states lies in shells that aren't named, such as most elements' outer s, or in no orbital, as between the atoms. Most metals' empty p shells aren't projected on, so their neighbours' counts and shares take in part of that weight.", "These states are calculated without spin–orbit coupling, which would split Se 4p.", "The remaining notes are on the crystal's structure and ground state.", "Without a U, the gap in r²SCAN+rVV10 of a compound with moments on an open d shell can be several times too narrow.", "r²SCAN+rVV10 can choose the wrong magnetic order, or give one to a crystal that really has none."], "caution": "The crystal's structure or ground state is in some doubt; see the notes after the results.", "structure": {"cell": {"a": 10.744, "b": 12.004, "c": 8.559, "beta": 92.95}, "sites": [["Cr", "8f", 0.1198, 0.2328, 0.4399], ["Se", "4e", 0, 0.101, 0.25], ["Se", "8f", 0.0752, 0.1562, 0.9668], ["Se", "8f", 0.0854, 0.3373, 0.0573], ["Se", "8f", 0.189, 0.3434, 0.6776], ["Se", "8f", 0.2401, 0.4118, 0.4353]], "relaxed_in": "r²SCAN+rVV10", "starting_structure": "a guess, made by putting other elements into another crystal's structure, and relaxing or resizing it with learned potentials"}, "values": {"filled_shells": {"Cr 3d": {"electrons_per_atom": 4.9, "centre_eV": -2.47, "lower_mark_eV": -6.1, "upper_mark_eV": -1.1}, "Se 4p": {"electrons_per_atom": 4.2, "centre_eV": -3.41, "lower_mark_eV": -6.5, "upper_mark_eV": -1.0}}, "shares_within_0.3_eV_of_the_valence_band_top_percent": {"Se 4p": 81, "Cr 3d": 17, "the rest": 2}, "shares_within_0.3_eV_of_the_conduction_band_bottom_percent": {"Se 4p": 68, "Cr 3d": 28, "the rest": 3}, "shares_of_the_highest_filled_state_percent": {"Se 4p": 80, "Cr 3d": 18, "the rest": 2}, "shares_of_the_lowest_empty_state_percent": {"Se 4p": 74, "Cr 3d": 22, "the rest": 4}}, "ground_state": {"method": "r²SCAN+rVV10", "program": "our DFT code", "energy_above_hull_meV_per_atom": 158, "magnetic_order": "antiferromagnetic"}, "notes_on_the_results": {"notes": ["The remaining notes are on the crystal's structure and ground state.", "The crystal's relaxation moved far from the starting structure.", "Started from a learned potential's guess instead, DFT relaxes the crystal into another form, with space group C2/c and 27.73 Å³ per atom, which is 7 meV per atom lower, and which the energy above the hull doesn't count."]}, "run_times": {"this_property": ["Our DFT code, r²SCAN+rVV10 single point with density of states (44 atoms, 36 k-points, 210-point k-mesh for the density of states, spin-polarised): 12 min on 16 vCPUs (Intel Xeon)."]}}